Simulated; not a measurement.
{"series": "The 180° wall on (11-20), the armchair inversion boundary, in AlN alloyed with Mg and Hf in the ratio 1:1, in arrangement 1", "what_changes": "the share of its Al that is replaced", "about": "These values are gathered from the members' own records, and the series may have further members that aren't given here. A pair of members is compared in the methods that have both. The methods disagree on it if two put it in opposite orders, each by more than any stated margin, and it's otherwise too close to tell if one is within that margin. Signs are counted likewise. A percentage is null where the mean size is within the margin. Agreement between methods doesn't show that they're right.", "quantities": [{"quantity": "the wall's energy, in mJ/m²", "methods_and_checks": ["Plane-wave PAW DFT at 0 K in the DFT code. The structures are r²SCAN+rVV10's, and the other methods are single points on those, scaled to their own lattices. No directly measured wall energy was found to check these against."], "members": [{"member": "8.3%", "r²SCAN+rVV10": 274.0, "r²SCAN": 260.0, "PBEsol": 268.0, "LDA": 282.0, "HSE06": 263.0}, {"member": "16.7%", "r²SCAN+rVV10": 267.0, "r²SCAN": 255.0, "PBEsol": 258.0, "LDA": 271.0, "HSE06": 255.0}, {"member": "25.0%", "r²SCAN+rVV10": 268.0, "r²SCAN": 257.0, "PBEsol": 256.0, "LDA": 269.0, "HSE06": 255.0}, {"member": "33.3%", "r²SCAN+rVV10": 248.0, "r²SCAN": 238.0, "PBEsol": 237.0, "LDA": 247.0, "HSE06": 235.0}, {"member": "41.7%", "r²SCAN+rVV10": 232.0, "r²SCAN": 223.0, "PBEsol": 220.0, "LDA": 232.0, "HSE06": 220.0}, {"member": "50.0%", "r²SCAN+rVV10": 209.0, "r²SCAN": 203.0, "PBEsol": 195.0, "LDA": 204.0, "HSE06": 197.0}], "agreement": {"margin": 10.0, "all methods": {"on_each_member's_sign": {"agree": 6, "disagree": 0}, "on_each_pair's_order": {"agree": 12, "disagree": 0, "too_close_to_tell": 3}}, "r²SCAN against r²SCAN+rVV10": {"on_each_member's_sign": {"agree": 6, "disagree": 0}, "on_each_pair's_order": {"agree": 12, "disagree": 0, "too_close_to_tell": 3}, "mean_difference": -10.3, "mean_absolute_difference_as_percent_of_the_mean_size": 4.1, "mean_absolute_difference_in_changes_between_members_as_percent_of_their_mean_size": 11.1}, "PBEsol against r²SCAN+rVV10": {"on_each_member's_sign": {"agree": 6, "disagree": 0}, "on_each_pair's_order": {"agree": 12, "disagree": 0, "too_close_to_tell": 3}, "mean_difference": -10.7, "mean_absolute_difference_as_percent_of_the_mean_size": 4.3, "mean_absolute_difference_in_changes_between_members_as_percent_of_their_mean_size": 11.1}, "LDA against r²SCAN+rVV10": {"on_each_member's_sign": {"agree": 6, "disagree": 0}, "on_each_pair's_order": {"agree": 12, "disagree": 0, "too_close_to_tell": 3}, "mean_difference": 1.17, "mean_absolute_difference_as_percent_of_the_mean_size": 1.3, "mean_absolute_difference_in_changes_between_members_as_percent_of_their_mean_size": 17.9}, "HSE06 against r²SCAN+rVV10": {"on_each_member's_sign": {"agree": 6, "disagree": 0}, "on_each_pair's_order": {"agree": 12, "disagree": 0, "too_close_to_tell": 3}, "mean_difference": -12.2, "mean_absolute_difference_as_percent_of_the_mean_size": 4.9, "mean_absolute_difference_in_changes_between_members_as_percent_of_their_mean_size": 2.9}}}, {"quantity": "the mean barrier to one step of the wall, in mJ/m²", "methods_and_checks": ["Plane-wave PAW DFT at 0 K in the DFT code. The structures are r²SCAN+rVV10's, and the other methods are single points on those, scaled to their own lattices. These barriers are for a periodic cell, and none has been checked against a measurement. In AlN eight defects' effects on one changed by 100% of their mean size, on average, in a cell of twice the area. The wall was held flat, so that all the rows of atoms in one plane reverse together. A wall that moves row by row meets lower barriers."], "members": [{"member": "8.3%", "r²SCAN+rVV10": 289.0, "r²SCAN": 290.0, "PBEsol": 264.0, "LDA": 277.0, "HSE06": 286.0}, {"member": "16.7%", "r²SCAN+rVV10": 232.0, "r²SCAN": 234.0, "PBEsol": 213.0, "LDA": 222.0, "HSE06": 230.0}, {"member": "25.0%", "r²SCAN+rVV10": 194.0, "r²SCAN": 195.0, "PBEsol": 176.0, "LDA": 186.0, "HSE06": 190.0}, {"member": "33.3%", "r²SCAN+rVV10": 158.0, "r²SCAN": 159.0, "PBEsol": 142.0, "LDA": 148.0, "HSE06": 157.0}, {"member": "41.7%", "r²SCAN+rVV10": 163.0, "r²SCAN": 163.0, "PBEsol": 147.0, "LDA": 153.0, "HSE06": 160.0}, {"member": "50.0%", "r²SCAN+rVV10": 108.0, "r²SCAN": 110.0, "PBEsol": 98.0, "LDA": 102.0, "HSE06": 108.0}], "agreement": {"margin": 10.0, "all methods": {"on_each_member's_sign": {"agree": 6, "disagree": 0}, "on_each_pair's_order": {"agree": 14, "disagree": 0, "too_close_to_tell": 1}}, "r²SCAN against r²SCAN+rVV10": {"on_each_member's_sign": {"agree": 6, "disagree": 0}, "on_each_pair's_order": {"agree": 14, "disagree": 0, "too_close_to_tell": 1}, "mean_difference": 1.17, "mean_absolute_difference_as_percent_of_the_mean_size": 0.6, "mean_absolute_difference_in_changes_between_members_as_percent_of_their_mean_size": 1.1}, "PBEsol against r²SCAN+rVV10": {"on_each_member's_sign": {"agree": 6, "disagree": 0}, "on_each_pair's_order": {"agree": 14, "disagree": 0, "too_close_to_tell": 1}, "mean_difference": -17.3, "mean_absolute_difference_as_percent_of_the_mean_size": 9.1, "mean_absolute_difference_in_changes_between_members_as_percent_of_their_mean_size": 7.4}, "LDA against r²SCAN+rVV10": {"on_each_member's_sign": {"agree": 6, "disagree": 0}, "on_each_pair's_order": {"agree": 14, "disagree": 0, "too_close_to_tell": 1}, "mean_difference": -9.33, "mean_absolute_difference_as_percent_of_the_mean_size": 4.9, "mean_absolute_difference_in_changes_between_members_as_percent_of_their_mean_size": 3.1}, "HSE06 against r²SCAN+rVV10": {"on_each_member's_sign": {"agree": 6, "disagree": 0}, "on_each_pair's_order": {"agree": 14, "disagree": 0, "too_close_to_tell": 1}, "mean_difference": -2.17, "mean_absolute_difference_as_percent_of_the_mean_size": 1.1, "mean_absolute_difference_in_changes_between_members_as_percent_of_their_mean_size": 2.3}}}]}